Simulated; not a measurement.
{"series": "Wet etching by ClO⁻, as an oxidant, with 3 further water molecules: Ge–GeH₃, with H or GeH₃ on the centre", "what_changes": "the number of GeH₃ groups on the centre", "about": "These values are gathered from the members' own records, and the series may have further members that aren't given here. A pair of members is compared in the methods that have both. The methods disagree on it if two put it in opposite orders, each by more than any stated margin, and it's otherwise too close to tell if one is within that margin. Signs are counted likewise. A percentage is null where the mean size is within the margin. Agreement between methods doesn't show that they're right.", "quantities": [{"quantity": "the free-energy barrier at 25 °C, in kJ/mol, as the largest rise from the separate reactants, their complex or an intermediate", "methods_and_checks": ["Each cluster is a free molecule, whose name gives the bond that breaks after a dash, or as atoms 1 and 2 of its SMILES, and one step's rate isn't a film's etch rate. The functionals' values are def2-TZVPD single points by PySCF 2.15.1, in SMD water unless another continuum is named, on B3LYP-D4's structures, which a learned potential proposed, and with B3LYP-D4's vibrations. Any CCSD(T) is Psi4 1.11's DLPNO, with MP2's correction to the basis limit and ωB97M-V's solvation. The separate reactants are the cluster alone, and the etchant with its waters, each at 1 mol/L but for water, which is pure. Every method's barrier is along the path whose top is the lowest found by ωB97M-V, though it may start from a minimum beside that path, and every method's highest free energy is on that same path, which needn't be the lowest by the other methods. These calculations missed their check against measurements. ωB97M-V's barriers are 13 kJ/mol (17%) off on average for molecules in water, and order 49 of 53 clearly different pairs rightly, but its differences are about as far off as the measured ones are large. Against films' etch rates it's 27 kJ/mol (30%) off for Si, Ge and their compounds, and 44 (54%) too low for metals' oxides. It orders only 24 of 35 clear pairs of films rightly, and wrongly makes nitride faster than silica in dilute HF, and Ge slower than Si in H₂O₂.", "The products' complex is the lowest oxidised form that was found, which may lie further steps beyond the last saddle.", "The search sought only the transfer of the oxidant's O, and not of its Cl, which may be much faster."], "members": [{"member": "GeH₃–GeH₃", "note": "Oxidation in one step.", "ωB97M-V": 129.7, "PBE0-D3(BJ)": 115.8, "r²SCAN-D4": 86.8, "LC-ωPBE-D3(BJ)": 161.0, "ωB97M-V in C-PCM": 122.3}, {"member": "GeH₂(GeH₃)–GeH₃", "note": "Oxidation in one step.", "ωB97M-V": 129.1, "PBE0-D3(BJ)": 113.7, "r²SCAN-D4": 83.7, "LC-ωPBE-D3(BJ)": 161.1, "ωB97M-V in C-PCM": 121.2}, {"member": "GeH(GeH₃)₂–GeH₃", "note": "Oxidation in one step.", "ωB97M-V": 123.2, "PBE0-D3(BJ)": 110.1, "r²SCAN-D4": 86.9, "LC-ωPBE-D3(BJ)": 150.4, "ωB97M-V in C-PCM": 117.7}, {"member": "Ge(GeH₃)₃–GeH₃", "note": "Oxidation in one step.", "ωB97M-V": 111.9, "PBE0-D3(BJ)": 101.5, "r²SCAN-D4": 76.8, "LC-ωPBE-D3(BJ)": 139.8, "ωB97M-V in C-PCM": 114.7}], "agreement": {"margin": 4.0, "all methods": {"on_each_member's_sign": {"agree": 4, "disagree": 0}, "on_each_pair's_order": {"agree": 2, "disagree": 0, "too_close_to_tell": 4}}, "PBE0-D3(BJ) against ωB97M-V": {"on_each_member's_sign": {"agree": 4, "disagree": 0}, "on_each_pair's_order": {"agree": 4, "disagree": 0, "too_close_to_tell": 2}, "mean_difference": -13.2, "mean_absolute_difference_as_percent_of_the_mean_size": 10.7, "mean_absolute_difference_in_changes_between_members_as_percent_of_their_mean_size": 26.6}, "r²SCAN-D4 against ωB97M-V": {"on_each_member's_sign": {"agree": 4, "disagree": 0}, "on_each_pair's_order": {"agree": 3, "disagree": 0, "too_close_to_tell": 3}, "mean_difference": -39.9, "mean_absolute_difference_as_percent_of_the_mean_size": 32.3, "mean_absolute_difference_in_changes_between_members_as_percent_of_their_mean_size": 63.2}, "LC-ωPBE-D3(BJ) against ωB97M-V": {"on_each_member's_sign": {"agree": 4, "disagree": 0}, "on_each_pair's_order": {"agree": 5, "disagree": 0, "too_close_to_tell": 1}, "mean_difference": 29.6, "mean_absolute_difference_as_percent_of_the_mean_size": 24.0, "mean_absolute_difference_in_changes_between_members_as_percent_of_their_mean_size": 30.0}, "ωB97M-V in C-PCM against ωB97M-V": {"on_each_member's_sign": {"agree": 4, "disagree": 0}, "on_each_pair's_order": {"agree": 3, "disagree": 0, "too_close_to_tell": 3}, "mean_difference": -4.5, "mean_absolute_difference_as_percent_of_the_mean_size": 4.8, "mean_absolute_difference_in_changes_between_members_as_percent_of_their_mean_size": 57.3}}}, {"quantity": "the path's highest free energy above the separate reactants at 25 °C, in kJ/mol", "methods_and_checks": ["Each cluster is a free molecule, whose name gives the bond that breaks after a dash, or as atoms 1 and 2 of its SMILES, and one step's rate isn't a film's etch rate. The functionals' values are def2-TZVPD single points by PySCF 2.15.1, in SMD water unless another continuum is named, on B3LYP-D4's structures, which a learned potential proposed, and with B3LYP-D4's vibrations. Any CCSD(T) is Psi4 1.11's DLPNO, with MP2's correction to the basis limit and ωB97M-V's solvation. The separate reactants are the cluster alone, and the etchant with its waters, each at 1 mol/L but for water, which is pure. Every method's barrier is along the path whose top is the lowest found by ωB97M-V, though it may start from a minimum beside that path, and every method's highest free energy is on that same path, which needn't be the lowest by the other methods. These calculations missed their check against measurements. ωB97M-V's barriers are 13 kJ/mol (17%) off on average for molecules in water, and order 49 of 53 clearly different pairs rightly, but its differences are about as far off as the measured ones are large. Against films' etch rates it's 27 kJ/mol (30%) off for Si, Ge and their compounds, and 44 (54%) too low for metals' oxides. It orders only 24 of 35 clear pairs of films rightly, and wrongly makes nitride faster than silica in dilute HF, and Ge slower than Si in H₂O₂.", "The products' complex is the lowest oxidised form that was found, which may lie further steps beyond the last saddle.", "The search sought only the transfer of the oxidant's O, and not of its Cl, which may be much faster."], "members": [{"member": "GeH₃–GeH₃", "ωB97M-V": 129.7, "PBE0-D3(BJ)": 115.8, "r²SCAN-D4": 86.8, "LC-ωPBE-D3(BJ)": 161.0, "ωB97M-V in C-PCM": 122.3}, {"member": "GeH₂(GeH₃)–GeH₃", "ωB97M-V": 129.1, "PBE0-D3(BJ)": 113.7, "r²SCAN-D4": 83.7, "LC-ωPBE-D3(BJ)": 161.1, "ωB97M-V in C-PCM": 121.2}, {"member": "GeH(GeH₃)₂–GeH₃", "ωB97M-V": 123.2, "PBE0-D3(BJ)": 110.1, "r²SCAN-D4": 86.9, "LC-ωPBE-D3(BJ)": 150.4, "ωB97M-V in C-PCM": 117.7}, {"member": "Ge(GeH₃)₃–GeH₃", "ωB97M-V": 111.9, "PBE0-D3(BJ)": 101.5, "r²SCAN-D4": 76.8, "LC-ωPBE-D3(BJ)": 139.8, "ωB97M-V in C-PCM": 114.7}], "agreement": {"margin": 4.0, "all methods": {"on_each_member's_sign": {"agree": 4, "disagree": 0}, "on_each_pair's_order": {"agree": 2, "disagree": 0, "too_close_to_tell": 4}}, "PBE0-D3(BJ) against ωB97M-V": {"on_each_member's_sign": {"agree": 4, "disagree": 0}, "on_each_pair's_order": {"agree": 4, "disagree": 0, "too_close_to_tell": 2}, "mean_difference": -13.2, "mean_absolute_difference_as_percent_of_the_mean_size": 10.7, "mean_absolute_difference_in_changes_between_members_as_percent_of_their_mean_size": 26.6}, "r²SCAN-D4 against ωB97M-V": {"on_each_member's_sign": {"agree": 4, "disagree": 0}, "on_each_pair's_order": {"agree": 3, "disagree": 0, "too_close_to_tell": 3}, "mean_difference": -39.9, "mean_absolute_difference_as_percent_of_the_mean_size": 32.3, "mean_absolute_difference_in_changes_between_members_as_percent_of_their_mean_size": 63.2}, "LC-ωPBE-D3(BJ) against ωB97M-V": {"on_each_member's_sign": {"agree": 4, "disagree": 0}, "on_each_pair's_order": {"agree": 5, "disagree": 0, "too_close_to_tell": 1}, "mean_difference": 29.6, "mean_absolute_difference_as_percent_of_the_mean_size": 24.0, "mean_absolute_difference_in_changes_between_members_as_percent_of_their_mean_size": 30.0}, "ωB97M-V in C-PCM against ωB97M-V": {"on_each_member's_sign": {"agree": 4, "disagree": 0}, "on_each_pair's_order": {"agree": 3, "disagree": 0, "too_close_to_tell": 3}, "mean_difference": -4.5, "mean_absolute_difference_as_percent_of_the_mean_size": 4.8, "mean_absolute_difference_in_changes_between_members_as_percent_of_their_mean_size": 57.3}}}]}